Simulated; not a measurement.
{"material": "R-3m Bi₂Te₃(0001) on Pnma La₂TiO₅(001)", "family": "junctions of semiconductors and insulators", "design": {"substrate": "La2TiO5", "film": "Bi2Te3", "fit": 1}, "method": "One abrupt interface between two stoichiometric slabs in vacuum, at 0 K, with the film strained to the substrate. Indices are on the axes of each space group's standard setting. Each crystal was relaxed beforehand in r²SCAN+rVV10 in VASP. The learned potential PET-MAD ranked its faces and endings, and with D3 chose the arrangement, and but for magnetic metals and some other magnets set the film's thinning and inner displacements and each slab's far face, which DFT holds as they are. r²SCAN+rVV10 in our DFT code (PAW, 480 eV, dipole correction) relaxed up to 6 Å on each side of the interface, and the same atoms of each slab alone, for up to three pairs of endings. The values are those of the pair with the highest work of separation less the cost of its two cuts, which is the potential's less what the bare slabs gain in DFT. Band edges are those of the unstrained bulk crystals in HSE06, plus any spin–orbit shift, lined up by the atoms' potentials in each slab's middle, and followed to the interface along any field there. The spin–orbit shifts of Bi₂Te₃ are HSE06's own, on that build. They're how far the whole zone's edges move, against the mean potential, when the coupling is turned on. The spin–orbit shifts of La₂TiO₅ are from r²SCAN in VASP.", "check_against_measurements": {"summary": "The valence offsets were compared with published measurements on 103 pairs, whatever face was measured, and the conduction offsets on 40, many of them derived from measured gaps. They were 0.91 and 0.93 eV off (root mean square). Half of the valence offsets were within 0.38 eV, but 19 missed by over 1 eV, and the worst by 3.9 eV. Sorted afterwards, those with a face that is said to be made neutral by a partly filled plane, or with a warning of a field, did no better than predicting no change, and those with a gap of over 6 eV were about 1.2 eV off. The work and the dipole are unchecked. About a fifth of the library was added after this comparison: most of its magnets, ordered alloys and semimetals, every crystal of over 24 atoms, and those with Pr, Nd or a noble gas.", "properties": {"valence offset": {"bar": "missed, with a mean error in a change of 0.92 eV, against a bar of 0.35 and 1.76 for predicting no change", "least_change_taken_as_resolved": "0.95 eV"}, "conduction offset": {"bar": "missed, with a mean error in a change of 0.70 eV, against a bar of 0.35 and 1.42 for predicting no change", "least_change_taken_as_resolved": "0.95 eV"}}}, "known_limit": "Our DFT code often warns that a k-mesh, which is shifted off Γ, lacks the crystal's symmetry. For 107 bulk crystals with that warning, the HSE06 gaps were within 0.1 eV of VASP's. Its effect on the slabs is untested.", "warnings": ["Only those faces of La₂TiO₅ that have small cells were tried, so it may have one of lower energy.", "Nothing tests how far the two crystals would react in time, or whether this interface could be grown. Other faces, endings or oxygen contents can give very different values."], "caution": "Some of these results are doubtful; see the notes after them.", "substrate": {"formula": "La2TiO5", "space_group": "Pnma", "lattice_lengths_A": [10.996, 3.919, 11.378], "face": "(001)", "cells_in_the_ending": 1, "outer_planes_before_relaxing": "O, La at 0.3 Å, TiO₂ at 1.0 Å, O at 1.5 Å", "on_the_relaxed_bare_face": "each element's outermost atom lies at a depth of 0.0 Å for O, 0.2 Å for La and 0.9 Å for Ti", "hse06_gap_eV": 5.09, "r2scan_rvv10_gap_without_spin_orbit_coupling_eV": 3.82, "spin_orbit_coupling_included": true, "bare_ionisation_energy_eV": 6.1, "bare_electron_affinity_eV": 1.01}, "film": {"formula": "Bi2Te3", "space_group": "R-3m", "lattice_lengths_A": [4.393, 4.393, 31.582], "face": "(0001)", "cells_in_the_ending": 1, "outer_planes_before_relaxing": "Te, Bi at 1.7 Å", "on_the_relaxed_bare_face": "each element's outermost atom lies at a depth of 0.0 Å for Te and 1.7 Å for Bi", "note": "The lattice lengths are the unstrained crystal's, and the bare levels the strained film's.", "hse06_gap_eV": 0.08, "r2scan_rvv10_gap_without_spin_orbit_coupling_eV": 0.72, "spin_orbit_coupling_included": true, "bare_ionisation_energy_eV": 5.37, "bare_electron_affinity_eV": 5.29}, "fit": "5 cells of Bi₂Te₃(0001) on 2 of La₂TiO₅(001), with [10-10] along [010], in 86.2 Å² and 203 atoms; the film is strained by +3.0% and +0.1% in the plane and −1.9% along its normal", "values": {"valence_offset_eV": 1.09, "conduction_offset_eV": -3.92, "work_of_separation_J_per_m2": 0.32, "shortest_distance_across_A": 3.29, "interface_dipole_eV": 0.36, "alignment": "straddling (type I), with the lower conduction edge in Bi₂Te₃ and the higher valence edge in Bi₂Te₃"}, "standard_errors": {}, "definitions": {"valence_offset_eV": "The film's valence edge less the substrate's.", "conduction_offset_eV": "The film's conduction edge less the substrate's.", "work_of_separation_J_per_m2": "The energy to part the interface into two relaxed slabs, with the film still strained.", "shortest_distance_across_A": "The shortest distance between an atom of the substrate and one of the film.", "interface_dipole_eV": "How far joining raises the film's levels against the substrate's, from where a common vacuum level puts them."}, "search": ["the learned potential PET-MAD, with D3's dispersion, relaxed 30 placings of 3 pairs of endings, and has a work of separation of 0.46 J/m² for this one", "La₂TiO₅ ends, before relaxing and in one cell of its face, in O, La at 0.3 Å, TiO₂ at 1.0 Å, O at 1.5 Å", "Bi₂Te₃ ends, before relaxing and in one cell of its face, in Te, Bi at 1.7 Å"], "other_endings": ["in the same DFT with La₂TiO₅ ending in La, O at 0.3 Å, TiO₂ at 2.0 Å, O at 2.6 Å, which ranks 0.14 J/m² behind: valence offset +0.10 eV, conduction offset −4.91 eV, dipole +1.03 eV and work of separation 0.22 J/m², with a bare ionisation energy of 4.45 eV for La₂TiO₅ and Te–O nearest across (its joined cell's furthest atom, of O, moved 0.29 Å)", "in the same DFT with La₂TiO₅ ending in O, La at 0.5 Å, O at 0.8 Å, TiO at 2.6 Å (the cut goes through a plane of TiO₂, and leaves it partly filled, with O), which ranks 0.16 J/m² behind: valence offset +0.40 eV, conduction offset −4.61 eV, dipole +0.12 eV and work of separation 0.27 J/m², with a bare ionisation energy of 5.66 eV for La₂TiO₅ and Te–O nearest across (its joined cell's furthest atom, of O, moved 2.03 Å; less sure, for a rearranged joined cell)"], "bonding": "shortest distance across 3.29 Å (Te–La, the film's atom first); contacts within 1.17 times their covalent radii and 0.7 Å of both atoms' shortest: Te–La 3.5 per nm² at 3.29–3.86 Å, Te–Ti 1.2 per nm² at 3.31 Å", "structure": {"cell_A": [[-7.839, 0.0, 0.0], [-3.919, -10.996, 0.0], [0.0, 0.0, 67.2]], "symbols": "O La O O Ti O La O O La O Ti O O La O O La O O Ti O La O O La O Ti O O La O O La O O Ti O La O O La O Ti O O La O O La O O Ti O La O O La O Ti O O La O O La O O Ti O La O O La O Ti O O La O O La O O Ti O La O O La O Ti O O La O O La O O Ti O La O O La O Ti O O La O O La O O Ti O La O O La O Ti O O La O Te Bi Te Bi Te Te Bi Te Bi Te Te Bi Te Bi Te Te Bi Te Bi Te Te Bi Te Bi Te Te Bi Te Bi Te Te Bi Te Bi Te Te Bi Te Bi Te Te Bi Te Bi Te Te Bi Te Bi Te Te Bi Te Bi Te Te Bi Te Bi Te Te Bi Te Bi Te Te Bi Te Bi Te Te Bi Te Bi Te", "substrate_atoms": 128, "positions_from_the_learned_potential_A": [[-4.9, -8.48, 7.43], [-6.86, -7.16, 7.65], [-4.89, -5.76, 8.29], [-4.89, -2.21, 7.99], [-6.87, -2.04, 8.42], [-6.86, -0.44, 9.13], [-4.9, -9.87, 9.33], [-6.86, -8.49, 9.56], [-6.86, -3.08, 9.86], [-4.89, -4.58, 10.16], [-6.85, -5.82, 10.94], [-6.84, -7.57, 11.23], [-4.9, -8.06, 11.24], [-4.9, -0.07, 11.5], [-6.86, -1.46, 11.92], [-4.9, -2.99, 12.23], [-6.86, -7.99, 13.02], [-4.9, -9.5, 13.32], [-6.86, -10.9, 13.79], [-6.86, -2.88, 14.04], [-4.9, -3.37, 14.08], [-4.9, -5.09, 14.56], [-6.86, -6.55, 15.07], [-4.9, -7.91, 15.23], [-4.9, -2.41, 15.71], [-6.86, -1.05, 15.87], [-4.9, -10.59, 16.38], [-4.9, -8.87, 16.86], [-6.86, -8.38, 16.9], [-6.86, -5.41, 17.15], [-4.9, -4.0, 17.62], [-6.86, -2.49, 17.92], [-4.9, -8.5, 18.71], [-6.86, -6.99, 19.01], [-4.9, -5.59, 19.48], [-4.9, -2.61, 19.73], [-6.86, -2.13, 19.77], [-6.86, -0.41, 20.25], [-4.9, -9.94, 20.76], [-6.86, -8.59, 20.92], [-6.86, -3.09, 21.4], [-4.9, -4.45, 21.56], [-6.86, -5.91, 22.07], [-6.86, -7.63, 22.55], [-4.9, -8.11, 22.59], [-4.9, -0.09, 22.84], [-6.86, -1.49, 23.31], [-4.9, -3.0, 23.61], [-6.86, -8.0, 24.38], [-4.9, -9.54, 24.75], [-6.87, -10.9, 25.13], [-6.86, -2.98, 25.38], [-4.83, -3.41, 25.42], [-4.84, -5.16, 25.74], [-6.84, -6.39, 26.44], [-4.94, -7.92, 26.75], [-4.9, -2.45, 27.04], [-6.84, -1.09, 27.35], [-4.88, -10.53, 27.51], [-4.85, -8.93, 28.24], [-6.86, -8.77, 28.66], [-6.8, -5.28, 28.31], [-4.9, -3.9, 28.97], [-6.89, -2.53, 29.1], [-8.82, -8.48, 7.43], [-2.94, -7.16, 7.65], [-8.81, -5.76, 8.29], [-0.97, -2.21, 7.99], [-2.95, -2.04, 8.42], [-2.94, -0.44, 9.13], [-8.82, -9.87, 9.33], [-10.78, -8.49, 9.56], [-2.94, -3.08, 9.86], [-8.81, -4.58, 10.16], [-2.93, -5.82, 10.94], [-2.93, -7.57, 11.23], [-8.82, -8.06, 11.24], [-0.98, -0.07, 11.5], [-2.94, -1.46, 11.92], [-8.82, -2.99, 12.23], [-2.94, -7.99, 13.02], [-8.82, -9.5, 13.32], [-10.78, -10.9, 13.79], [-2.94, -2.88, 14.04], [-8.82, -3.37, 14.08], [-8.82, -5.09, 14.56], [-2.94, -6.55, 15.07], [-8.82, -7.91, 15.23], [-0.98, -2.41, 15.71], [-2.94, -1.05, 15.87], [-8.82, -10.59, 16.38], [-8.82, -8.87, 16.86], [-10.78, -8.38, 16.9], [-2.94, -5.41, 17.15], [-8.82, -4.0, 17.62], [-2.94, -2.49, 17.92], [-8.82, -8.5, 18.71], [-2.94, -6.99, 19.01], [-8.82, -5.59, 19.48], [-0.98, -2.61, 19.73], [-2.94, -2.13, 19.77], [-2.94, -0.41, 20.25], [-8.82, -9.94, 20.76], [-10.78, -8.59, 20.92], [-2.94, -3.09, 21.4], [-8.82, -4.45, 21.56], [-2.94, -5.91, 22.07], [-2.94, -7.63, 22.55], [-8.82, -8.11, 22.59], [-0.98, -0.09, 22.84], [-2.94, -1.49, 23.31], [-8.82, -3.0, 23.61], [-2.93, -8.01, 24.39], [-8.82, -9.53, 24.73], [-10.76, -10.92, 25.13], [-2.95, -2.91, 25.37], [-8.77, -3.38, 25.42], [-8.84, -5.09, 25.93], [-2.94, -6.5, 26.56], [-8.77, -7.93, 26.82], [-0.98, -2.35, 26.97], [-2.94, -1.08, 27.34], [-8.81, -10.55, 27.7], [-8.7, -8.92, 28.32], [-10.86, -8.67, 28.58], [-2.98, -5.28, 28.36], [-8.82, -3.91, 28.81], [-2.9, -2.53, 29.11], [-6.04, -8.85, 59.77], [-3.46, -0.05, 58.1], [-8.71, -8.85, 56.06], [-6.14, -8.85, 54.06], [-3.54, -0.05, 52.38], [-8.71, -8.85, 49.42], [-6.11, -0.05, 47.74], [-3.51, -0.05, 45.73], [-8.75, -8.85, 43.73], [-6.16, -0.05, 42.05], [-3.49, -0.05, 39.09], [-8.73, -8.85, 37.41], [-6.1, -8.87, 35.37], [-3.43, -0.01, 33.32], [-8.8, -8.87, 31.6], [-6.04, -0.05, 59.77], [-7.37, -2.25, 58.1], [-0.87, -0.05, 56.06], [-6.14, -0.05, 54.06], [-7.46, -2.25, 52.38], [-0.87, -0.05, 49.42], [-2.2, -2.25, 47.74], [-7.43, -2.25, 45.73], [-0.91, -0.05, 43.73], [-2.24, -2.25, 42.05], [-7.4, -2.25, 39.09], [-0.89, -0.05, 37.41], [-10.04, -10.99, 35.34], [-7.48, -2.15, 33.42], [-0.96, -0.07, 31.51], [-6.04, -4.45, 59.77], [-7.37, -6.65, 58.1], [-8.71, -4.45, 56.06], [-6.14, -4.45, 54.06], [-7.46, -6.65, 52.38], [-8.71, -4.45, 49.42], [-10.03, -6.65, 47.74], [-7.43, -6.65, 45.73], [-8.75, -4.45, 43.73], [-10.08, -6.65, 42.05], [-7.4, -6.65, 39.09], [-8.73, -4.45, 37.41], [-6.24, -4.46, 35.38], [-7.42, -6.73, 33.38], [-8.85, -4.47, 31.99], [-2.12, -2.25, 59.77], [-3.46, -4.45, 58.1], [-4.79, -2.25, 56.06], [-2.22, -2.25, 54.06], [-3.54, -4.45, 52.38], [-4.79, -2.25, 49.42], [-6.11, -4.45, 47.74], [-3.51, -4.45, 45.73], [-4.83, -2.25, 43.73], [-6.16, -4.45, 42.05], [-3.49, -4.45, 39.09], [-4.81, -2.25, 37.41], [-2.29, -2.23, 35.39], [-3.65, -4.49, 33.52], [-4.91, -2.23, 31.87], [-9.96, -6.65, 59.77], [-3.46, -8.85, 58.1], [-4.79, -6.65, 56.06], [-10.06, -6.65, 54.06], [-3.54, -8.85, 52.38], [-4.79, -6.65, 49.42], [-6.11, -8.85, 47.74], [-3.51, -8.85, 45.73], [-4.83, -6.65, 43.73], [-6.16, -8.85, 42.05], [-3.49, -8.85, 39.09], [-4.81, -6.65, 37.41], [-10.06, -6.7, 35.38], [-3.55, -8.89, 33.21], [-4.92, -6.61, 31.62]], "relaxed_positions_A": [[-4.9, -8.48, 7.43], [-6.86, -7.16, 7.65], [-4.89, -5.76, 8.29], [-4.89, -2.21, 7.99], [-6.87, -2.04, 8.42], [-6.86, -0.44, 9.13], [-4.9, -9.87, 9.33], [-6.86, -8.49, 9.56], [-6.86, -3.08, 9.86], [-4.89, -4.58, 10.16], [-6.85, -5.82, 10.94], [-6.84, -7.57, 11.23], [-4.9, -8.06, 11.24], [-4.9, -0.07, 11.5], [-6.86, -1.46, 11.92], [-4.9, -2.99, 12.23], [-6.86, -7.99, 13.02], [-4.9, -9.5, 13.32], [-6.86, -10.9, 13.79], [-6.86, -2.88, 14.04], [-4.9, -3.37, 14.08], [-4.9, -5.09, 14.56], [-6.86, -6.55, 15.07], [-4.9, -7.91, 15.23], [-4.9, -2.41, 15.71], [-6.86, -1.05, 15.87], [-4.9, -10.59, 16.38], [-4.9, -8.87, 16.86], [-6.86, -8.38, 16.9], [-6.86, -5.41, 17.15], [-4.9, -4.0, 17.62], [-6.86, -2.49, 17.92], [-4.9, -8.5, 18.71], [-6.86, -6.99, 19.01], [-4.9, -5.59, 19.48], [-4.9, -2.61, 19.73], [-6.86, -2.13, 19.77], [-6.86, -0.41, 20.25], [-4.9, -9.94, 20.76], [-6.86, -8.59, 20.92], [-6.86, -3.09, 21.4], [-4.9, -4.45, 21.56], [-6.86, -5.91, 22.07], [-6.86, -7.63, 22.55], [-4.9, -8.11, 22.59], [-4.9, -0.09, 22.84], [-6.86, -1.49, 23.31], [-4.9, -3.0, 23.61], [-6.86, -7.99, 24.4], [-4.9, -9.54, 24.73], [-6.87, -10.9, 25.14], [-6.86, -3.02, 25.4], [-4.83, -3.4, 25.42], [-4.82, -5.15, 25.84], [-6.84, -6.4, 26.39], [-4.95, -7.92, 26.79], [-4.9, -2.43, 27.03], [-6.85, -1.09, 27.32], [-4.89, -10.53, 27.53], [-4.94, -8.94, 28.26], [-6.8, -8.81, 28.73], [-6.82, -5.33, 28.33], [-4.9, -3.96, 28.86], [-6.89, -2.56, 29.13], [-8.82, -8.48, 7.43], [-2.94, -7.16, 7.65], [-8.81, -5.76, 8.29], [-0.97, -2.21, 7.99], [-2.95, -2.04, 8.42], [-2.94, -0.44, 9.13], [-8.82, -9.87, 9.33], [-10.78, -8.49, 9.56], [-2.94, -3.08, 9.86], [-8.81, -4.58, 10.16], [-2.93, -5.82, 10.94], [-2.93, -7.57, 11.23], [-8.82, -8.06, 11.24], [-0.98, -0.07, 11.5], [-2.94, -1.46, 11.92], [-8.82, -2.99, 12.23], [-2.94, -7.99, 13.02], [-8.82, -9.5, 13.32], [-10.78, -10.9, 13.79], [-2.94, -2.88, 14.04], [-8.82, -3.37, 14.08], [-8.82, -5.09, 14.56], [-2.94, -6.55, 15.07], [-8.82, -7.91, 15.23], [-0.98, -2.41, 15.71], [-2.94, -1.05, 15.87], [-8.82, -10.59, 16.38], [-8.82, -8.87, 16.86], [-10.78, -8.38, 16.9], [-2.94, -5.41, 17.15], [-8.82, -4.0, 17.62], [-2.94, -2.49, 17.92], [-8.82, -8.5, 18.71], [-2.94, -6.99, 19.01], [-8.82, -5.59, 19.48], [-0.98, -2.61, 19.73], [-2.94, -2.13, 19.77], [-2.94, -0.41, 20.25], [-8.82, -9.94, 20.76], [-10.78, -8.59, 20.92], [-2.94, -3.09, 21.4], [-8.82, -4.45, 21.56], [-2.94, -5.91, 22.07], [-2.94, -7.63, 22.55], [-8.82, -8.11, 22.59], [-0.98, -0.09, 22.84], [-2.94, -1.49, 23.31], [-8.82, -3.0, 23.61], [-2.94, -8.0, 24.41], [-8.82, -9.53, 24.71], [-10.76, -10.93, 25.14], [-2.95, -2.91, 25.39], [-8.78, -3.39, 25.42], [-8.86, -5.1, 25.97], [-2.94, -6.54, 26.54], [-8.75, -7.94, 26.84], [-0.98, -2.36, 26.98], [-2.95, -1.08, 27.32], [-8.83, -10.55, 27.67], [-8.83, -8.93, 28.33], [-10.78, -8.7, 28.63], [-2.97, -5.33, 28.4], [-8.82, -3.95, 28.75], [-2.92, -2.55, 29.13], [-6.05, -8.83, 59.79], [-3.46, -0.03, 58.11], [-8.72, -8.83, 56.08], [-6.15, -8.82, 54.07], [-3.55, -0.03, 52.39], [-8.72, -8.83, 49.43], [-6.12, -0.03, 47.75], [-3.52, -0.03, 45.75], [-8.76, -8.82, 43.74], [-6.16, -0.03, 42.06], [-3.49, -0.03, 39.1], [-8.73, -8.83, 37.42], [-6.11, -8.85, 35.41], [-3.46, -0.02, 33.35], [-8.78, -8.84, 31.64], [-6.05, -0.03, 59.79], [-7.38, -2.23, 58.11], [-0.88, -0.03, 56.08], [-6.15, -0.03, 54.07], [-7.47, -2.23, 52.39], [-0.88, -0.03, 49.43], [-2.2, -2.23, 47.75], [-7.44, -2.23, 45.75], [-0.92, -0.03, 43.74], [-2.24, -2.23, 42.06], [-7.41, -2.23, 39.1], [-0.9, -0.03, 37.42], [-10.05, -10.98, 35.39], [-7.42, -2.15, 33.41], [-0.93, -0.05, 31.6], [-6.05, -4.43, 59.79], [-7.38, -6.62, 58.11], [-8.72, -4.43, 56.08], [-6.15, -4.43, 54.07], [-7.47, -6.63, 52.39], [-8.72, -4.43, 49.43], [-10.04, -6.63, 47.75], [-7.44, -6.63, 45.75], [-8.76, -4.43, 43.74], [-10.08, -6.63, 42.06], [-7.41, -6.63, 39.1], [-8.73, -4.43, 37.42], [-6.2, -4.44, 35.42], [-7.41, -6.7, 33.42], [-8.82, -4.45, 32.0], [-2.13, -2.23, 59.79], [-3.46, -4.43, 58.11], [-4.8, -2.23, 56.08], [-2.23, -2.23, 54.07], [-3.55, -4.43, 52.39], [-4.8, -2.23, 49.43], [-6.12, -4.43, 47.75], [-3.52, -4.43, 45.75], [-4.84, -2.23, 43.74], [-6.16, -4.43, 42.06], [-3.49, -4.43, 39.1], [-4.81, -2.23, 37.42], [-2.27, -2.21, 35.42], [-3.63, -4.42, 33.48], [-4.88, -2.18, 31.76], [-9.97, -6.63, 59.79], [-3.46, -8.82, 58.11], [-4.8, -6.63, 56.08], [-10.06, -6.63, 54.07], [-3.55, -8.83, 52.39], [-4.8, -6.63, 49.43], [-6.12, -8.83, 47.75], [-3.52, -8.83, 45.75], [-4.84, -6.63, 43.74], [-6.16, -8.83, 42.06], [-3.49, -8.83, 39.1], [-4.81, -6.63, 37.42], [-10.08, -6.65, 35.41], [-3.53, -8.85, 33.28], [-4.9, -6.61, 31.65]], "largest_force_eV_per_A": 0.064}, "notes_on_the_results": {"warnings": ["Spin–orbit coupling may close or invert Bi₂Te₃'s gap, so its edges may be out by a few tenths of an eV.", "The comparison with measurements had no search of the whole zone, and took every spin–orbit shift from r²SCAN, so it doesn't test how the edges of Bi₂Te₃ are found here."]}, "run_times": ["structure search with the learned potential PET-MAD and D3 (203 atoms): 336 s on 16 vCPUs (Intel Xeon).", "r²SCAN+rVV10 potentials and edges of a bulk crystal in our DFT code, 2 runs (5 to 32 atoms): 7 to 9 s each on 16 vCPUs (AMD EPYC).", "HSE06 band edges of a bulk crystal in our DFT code (32 atoms): 17 s on 60 vCPUs (AMD EPYC).", "HSE06 band edges of a bulk crystal in our DFT code (5 atoms): 10 s on 16 vCPUs (AMD EPYC).", "r²SCAN+rVV10 relaxation of a slab in our DFT code, 8 runs (75 to 203 atoms): 103 to 4,218 s each on 16 vCPUs (AMD EPYC, Intel Xeon).", "r²SCAN+rVV10 single point of a slab in our DFT code, 7 runs (75 to 203 atoms): 71 to 2,043 s each on 16 vCPUs (AMD EPYC).", "r²SCAN+rVV10 single point of a slab in our DFT code, with no result as it stopped with an error: 1,241 s on 16 vCPUs (Intel Xeon).", "HSE06 band edges of La₂TiO₅, at listed points and over the zone, in our DFT code (32 atoms): 58 s on 16 vCPUs (AMD EPYC).", "HSE06 band edges of Bi₂Te₃, at listed points and over the zone, in our DFT code (5 atoms): 14 s on 16 vCPUs (AMD EPYC).", "HSE06 band edges of Bi₂Te₃ over the zone, without and with spin–orbit coupling, each started from r²SCAN, in our DFT code (5 atoms): 174 s on 16 vCPUs (Intel Xeon)."]}